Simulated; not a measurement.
{"formula": "La3PdIn5", "space_group": "P-62m", "property": "plasma frequency and Fermi velocity", "method": {"name": "r²SCAN", "program": "The DFT code and BoltzTraP2 26.3.1", "known_error": "In our tests on 28 metals, its plasma frequencies missed the measured ones by 13% in the median and were mostly too high, most of all in the magnets Fe and FeSn, at 1.7 and 2.6 times the measured."}, "notes": ["BoltzTraP2 interpolated the bands from 209 irreducible k-points. The sums over the Fermi surface are at 300 K, without spin–orbit coupling. The plasma frequency is Drude's, unscreened. All electrons are taken to have one mean free path λ, which isn't calculated. Correlations that make electrons heavier are left out."], "values": {"plasma_frequency_eV": 2.11, "rms_fermi_velocity_1e5_m_per_s": 3.36, "resistivity_times_mean_free_path_1e-16_ohm_m2": 40.4, "lowest_plasma_frequency_eV": 2.04, "highest_plasma_frequency_eV": 2.15, "resistivity_times_mean_free_path_along_best_axis_1e-16_ohm_m2": 37.6, "resistivity_times_mean_free_path_along_worst_axis_1e-16_ohm_m2": 41.9}, "structure": {"cell": {"a": 7.71, "c": 4.722}, "sites": [["La", "3f", 0.3974, 0, 0], ["Pd", "1a", 0, 0, 0], ["In", "2d", "1/3", "2/3", 0.5], ["In", "3g", 0.765, 0, 0.5]], "relaxed_in": "r²SCAN", "starting_structure": "a guess, made by putting other elements into another crystal's structure, and relaxing or resizing it with learned potentials"}, "ground_state": {"method": "r²SCAN", "program": "dft", "energy_above_hull_meV_per_atom": 0, "magnetic_order": "none"}, "notes_on_the_results": {"notes": ["The plasma frequency is 2.15 eV in the ab plane and 2.04 along c, with a root mean square of 2.11. On their own k-mesh, these sums have 0.41 states per eV and atom at the Fermi level.", "The resistivity times λ is 41.9 × 10⁻¹⁶ Ω m² in the ab plane and 37.6 along c, with a harmonic mean of 40.4."]}, "run_times": {"this_property": ["r²SCAN single point with band energies (9 atoms, 225 k-points, bands at 42 k-points): 26 s on 4 vCPUs (AMD EPYC).", "r²SCAN single point with band energies, 4 runs (9 atoms, 225 k-points): from 14 s (bands at 96 k-points) to 30 s (bands at 320 k-points) on 16 vCPUs (AMD EPYC), summing to 88 s.", "BoltzTraP2, band interpolation and Boltzmann transport, 3 runs (9 atoms, 7 bands): from 3 s (42 irreducible k-points) to 6 s (96 irreducible k-points) on 4 vCPUs (Intel Xeon), summing to 13 s.", "Together these used 26 vCPU-minutes."]}}